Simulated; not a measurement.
{"material": "P-6m2 WN(0001) on Cm B₄C(010)", "family": "metals on semiconductors and insulators", "design": {"substrate": "B4C", "film": "WN", "fit": 1}, "method": "One abrupt interface between two stoichiometric slabs in vacuum, at 0 K, with the film strained to the substrate. Indices are on the axes of each space group's standard setting. Each crystal was relaxed beforehand in r²SCAN+rVV10 in VASP. The learned potential PET-MAD ranked its faces and endings, and with D3 chose the arrangement, and but for magnetic metals and some other magnets set the film's thinning and inner displacements and each slab's far face, which DFT holds as they are. r²SCAN+rVV10 in our DFT code (PAW, 480 eV, dipole correction) relaxed up to 6 Å on each side of the interface, and the same atoms of each slab alone, for up to three pairs of endings. The values are those of the pair with the highest work of separation less the cost of its two cuts, which is the potential's less what the bare slabs gain in DFT. Band edges are those of the unstrained bulk crystals in HSE06, plus any spin–orbit shift from r²SCAN in VASP, lined up by the atoms' potentials in each slab's middle, and followed to the interface along any field there.", "check_against_measurements": {"summary": "The barriers were compared with published measurements on 249 pairs, whatever face was measured and with a pair's two barriers related by its measured gap, and were 0.45 eV off for electrons and 0.53 for holes (root mean square), with the largest misses on wide gaps. Their differences between two substrates under one metal beat predicting none, though for electrons only narrowly without the gaps of over 5 eV, but those between two metals on one substrate didn't: they were 0.44 eV off against 0.38, though 70% of those measured at 0.2 eV or more had the right sign. The works were compared with those of 62 pairs, mostly from liquid drops on ceramics or glass and then raised by 28% (the median by which the solid metals' calculated surface energies exceed their liquids' measured surface tensions), and were 0.76 J/m² too high on average, most of all on nitrides, SiC and diamond, and their differences were worse than predicting none (1.04 against 0.54 J/m²). The dipole is unchecked. Where two metals' barriers were calculated to differ by 0.65 eV or more, the measured difference was typically a third of that, so a ranking of metals is the calculation's, and may not hold in real contacts. The 25 electron barriers that were calculated at 0.6 eV or less, with 1.5 eV or more for holes, were 0.5 eV too low on average. About a fifth of the library was added after this comparison: most of its magnets, ordered alloys and semimetals, every crystal of over 24 atoms, and those with Pr, Nd or a noble gas. Eleven electron barriers with those metals, seven of them Cr's, were then 0.77 eV off, or 0.43 without Cr on BN, which was 2.2 eV too low. Three more were stopped unfinished.", "properties": {"electron barrier": {"bar": "missed, with an error in a change of substrate of 0.63 eV, against a bar of 0.40 and 1.31 for predicting no change", "least_change_taken_as_resolved": "0.65 eV"}, "hole barrier": {"bar": "missed, with an error in a change of substrate of 0.80 eV, against a bar of 0.40 and 1.71 for predicting no change", "least_change_taken_as_resolved": "0.8 eV"}}, "failed": {"a barrier's change between two metals on one substrate": "an error of 0.44 eV, against a bar of 0.40 and 0.38 for predicting no change", "work of separation": "an error in a change of 1.04 J/m², against a bar of 0.45 and 0.54 for predicting no change"}}, "known_limit": "Against measurements of liquid metals on crystals with a gap, this method's works of separation did worse than predicting no change. They are those of ideal, clean faces, and can be many times the measured ones, above all on diamond, SiC and nitrides.", "warnings": ["B₄C is a small ordered cell, which stands for a crystal whose mixed atoms are usually disordered. Its gap and band edges may differ from a random one's by a few tenths of an eV.", "Real boron carbide's gap is much narrower than any ordered cell's.", "Nothing tests how far the two crystals would react in time, or whether this interface could be grown. Other faces, endings or oxygen contents can give very different values."], "caution": "Some of these results are doubtful; see the notes after them.", "substrate": {"formula": "B4C", "space_group": "Cm", "lattice_lengths_A": [8.747, 5.592, 5.041], "face": "(010)", "cells_in_the_ending": 1, "outer_planes_before_relaxing": "B₂, B₂ at 0.5 Å, B₄C₃ at 1.4 Å, B₂ at 2.3 Å", "on_the_relaxed_bare_face": "each element's outermost atom lies at a depth of 0.0 Å for B and 1.7 Å for C", "hse06_gap_eV": 3.78, "r2scan_rvv10_gap_without_spin_orbit_coupling_eV": 3.19, "spin_orbit_coupling_included": false, "bare_ionisation_energy_eV": 6.41, "bare_electron_affinity_eV": 2.63}, "film": {"formula": "WN", "space_group": "P-6m2", "lattice_lengths_A": [2.845, 2.845, 2.888], "face": "(0001)", "cells_in_the_ending": 1, "outer_planes_before_relaxing": "W, N at 1.4 Å, W at 2.9 Å", "on_the_relaxed_bare_face": "each element's outermost atom lies at a depth of 0.0 Å for W and 1.4 Å for N", "note": "The lattice lengths are the unstrained crystal's, and the bare levels the strained film's.", "bare_work_function_eV": 5.33}, "fit": "11 cells of WN(0001) on 2 of B₄C(010), with [4-510] along [101], in 77.3 Å² and 268 atoms; the film is strained by +3.7% and −3.3% in the plane and +0.0% along its normal", "values": {"electron_barrier_eV": 2.2, "hole_barrier_eV": 1.59, "work_of_separation_J_per_m2": 5.99, "shortest_distance_across_A": 1.95, "interface_dipole_eV": 0.51}, "standard_errors": {"work_of_separation_J_per_m2": 0.55, "electron_barrier_eV": 0.18, "hole_barrier_eV": 0.18, "interface_dipole_eV": 0.03, "shortest_distance_across_A": 0.06}, "definitions": {"electron_barrier_eV": "The substrate's conduction edge less the Fermi level.", "hole_barrier_eV": "The Fermi level less the substrate's valence edge.", "work_of_separation_J_per_m2": "The energy to part the interface into two relaxed slabs, with the film still strained.", "shortest_distance_across_A": "The shortest distance between an atom of the substrate and one of the film.", "interface_dipole_eV": "How far joining raises the film's levels against the substrate's, from where a common vacuum level puts them.", "standard_errors": "Rough allowances for tied endings, a field in a slab, charge in r²SCAN's bands or a semimetal's gap on the k-mesh. They aren't statistical, and leave out the method's own error."}, "search": ["the learned potential PET-MAD, with D3's dispersion, relaxed 64 placings of 4 pairs of endings, and has a work of separation of 5.50 J/m² for this one", "B₄C ends, before relaxing and in one cell of its face, in B₂, B₂ at 0.5 Å, B₄C₃ at 1.4 Å, B₂ at 2.3 Å", "WN ends, before relaxing and in one cell of its face, in W, N at 1.4 Å, W at 2.9 Å"], "other_endings": ["in the same DFT with B₄C ending in B, B₂ at 0.5 Å, B at 1.0 Å, B₄C₃ at 1.9 Å (the cut goes through a plane of B₂, and leaves it partly filled, with B), which ranks 0.77 J/m² behind: electron barrier 2.55 eV, hole barrier 1.23 eV, dipole +0.45 eV and work of separation 4.89 J/m², with a bare ionisation energy of 6.12 eV for B₄C and W–B nearest across (its joined cell's furthest atom, of W, moved 1.26 Å; less sure, for states deep in a bare slab's gap, a rearranged joined cell and the start of a reaction or of mixing)", "in the same DFT with WN ending in N, W at 1.4 Å, N at 2.9 Å, which ranks 1.48 J/m² behind: electron barrier 2.49 eV, hole barrier 1.29 eV, dipole +1.94 eV and work of separation 4.51 J/m², with a bare work function of 7.06 eV for WN and N–B nearest across (its joined cell's furthest atom, of B, moved 1.01 Å; less sure, for a field in a slab, states deep in a bare slab's gap and a rearranged bare slab)", "another pair of endings ties with the first, in this ranking or in the potential's alone, so its values could have come first"], "bonding": "shortest distance across 1.95 Å (W–C, the film's atom first); contacts within 1.17 times their covalent radii and 0.7 Å of both atoms' shortest: W–C 3.9 per nm² at 1.95–1.98 Å, W–B 38.8 per nm² at 2.17–2.81 Å", "structure": {"cell_A": [[0.831, 7.666, 0.0], [-10.083, 0.0, 0.0], [0.0, 0.0, 43.2]], "symbols": "B B B B B B B B C C C B B B B B B B B B B B B C C C B B B B B B B B B B B B C C C B B B B B B B B B B B B C C C B B B B B B B B B B B B C C C B B B B B B B B B B B B C C C B B B B B B B B B B B B C C C B B B B B B B B B B B B C C C B B B B B B B B B B B B C C C B B B B B B B B B B B B C C C B B B B B B B B B B B B C C C B B B B B B B B B B B B C C C B B B B N W N W N W N W N W N W N W N W N W N W N W N W N W N W N W N W N W N W N W N W N W N W N W N W N W N W N W N W N W N W N W N W N W N W N W N W N W N W N W N W N W N W N W N W", "substrate_atoms": 180, "positions_from_the_learned_potential_A": [[-2.04, 4.87, 7.61], [-0.63, 5.7, 7.61], [-0.63, 4.17, 8.14], [-2.03, 6.41, 8.15], [-2.15, 3.76, 8.92], [0.46, 5.27, 8.93], [-0.48, 6.82, 8.9], [-1.74, 1.48, 8.67], [-2.98, 5.3, 8.95], [-0.73, 0.56, 9.03], [-2.77, 2.39, 9.02], [-2.07, 6.59, 9.86], [-0.58, 4.01, 9.86], [0.04, 1.02, 10.28], [-3.51, 1.91, 10.28], [-0.56, 5.76, 10.35], [-2.08, 4.85, 10.36], [-3.52, 0.2, 10.83], [0.04, 2.72, 10.83], [-0.0, 0.01, 11.72], [-2.5, 1.41, 11.72], [-3.47, 2.93, 11.72], [-3.87, 5.32, 11.77], [-0.86, 1.5, 11.73], [-2.79, 4.38, 11.72], [0.1, 6.26, 11.72], [0.03, 2.73, 12.62], [-3.51, 0.19, 12.63], [-2.07, 4.85, 13.08], [-0.57, 5.76, 13.1], [-3.51, 1.92, 13.14], [0.04, 1.02, 13.16], [-0.58, 4.02, 13.61], [-2.08, 6.57, 13.62], [-2.11, 3.83, 14.52], [0.43, 5.25, 14.52], [-0.54, 6.77, 14.52], [-1.78, 1.49, 14.52], [-2.96, 5.34, 14.52], [-0.69, 0.56, 14.52], [-2.85, 2.44, 14.52], [-2.08, 6.57, 15.42], [-0.58, 4.02, 15.43], [0.04, 1.02, 15.88], [-3.51, 1.92, 15.89], [-0.57, 5.76, 15.94], [-2.07, 4.85, 15.95], [-3.51, 0.19, 16.4], [0.03, 2.73, 16.41], [0.83, 7.66, 17.31], [-2.51, 1.42, 17.31], [-3.47, 2.94, 17.31], [-3.89, 5.32, 17.31], [-0.86, 1.51, 17.31], [-2.8, 4.39, 17.31], [0.09, 6.27, 17.31], [0.03, 2.73, 18.21], [-3.51, 0.19, 18.22], [-2.07, 4.85, 18.67], [-0.57, 5.76, 18.69], [-3.51, 1.92, 18.74], [0.04, 1.02, 18.75], [-0.58, 4.02, 19.2], [-2.08, 6.57, 19.21], [-2.14, 3.84, 20.11], [0.43, 5.25, 20.12], [-0.54, 6.75, 20.12], [-1.81, 1.47, 20.05], [-2.97, 5.34, 20.11], [-0.72, 0.55, 20.06], [-2.87, 2.43, 20.13], [-2.07, 6.57, 21.04], [-0.62, 4.03, 20.99], [0.0, 0.99, 21.38], [-3.54, 1.94, 21.51], [-0.54, 5.7, 21.55], [-2.11, 4.89, 21.54], [-3.55, 0.17, 22.09], [-0.01, 2.73, 21.89], [-9.24, 7.57, 22.78], [-2.48, 1.37, 22.81], [-3.41, 2.97, 22.92], [-3.91, 5.35, 23.77], [-0.87, 1.43, 22.76], [-2.83, 4.48, 22.86], [0.18, 6.13, 22.9], [-0.05, 2.69, 23.64], [-3.4, 0.26, 23.96], [-3.01, 1.95, 24.37], [-0.1, 1.0, 24.2], [-7.08, 4.87, 7.61], [-5.67, 5.7, 7.61], [-5.67, 4.17, 8.14], [-7.07, 6.41, 8.15], [-7.19, 3.76, 8.92], [-4.58, 5.27, 8.93], [-5.52, 6.82, 8.9], [-6.78, 1.48, 8.67], [-8.02, 5.3, 8.95], [-5.77, 0.56, 9.03], [-7.81, 2.39, 9.02], [-7.11, 6.59, 9.86], [-5.62, 4.01, 9.86], [-5.0, 1.02, 10.28], [-8.55, 1.91, 10.28], [-5.61, 5.76, 10.35], [-7.12, 4.85, 10.36], [-8.56, 0.2, 10.83], [-5.0, 2.72, 10.83], [-5.05, 0.01, 11.72], [-7.54, 1.41, 11.72], [-8.51, 2.93, 11.72], [-8.91, 5.32, 11.77], [-5.9, 1.5, 11.73], [-7.83, 4.38, 11.72], [-4.94, 6.26, 11.72], [-5.01, 2.73, 12.62], [-8.55, 0.19, 12.63], [-7.11, 4.85, 13.08], [-5.61, 5.76, 13.1], [-8.55, 1.92, 13.14], [-5.0, 1.02, 13.16], [-5.62, 4.02, 13.61], [-7.12, 6.57, 13.62], [-7.15, 3.83, 14.52], [-4.61, 5.25, 14.52], [-5.58, 6.77, 14.52], [-6.82, 1.49, 14.52], [-8.0, 5.34, 14.52], [-5.73, 0.56, 14.52], [-7.89, 2.44, 14.52], [-7.12, 6.57, 15.42], [-5.62, 4.02, 15.43], [-5.0, 1.02, 15.88], [-8.55, 1.92, 15.89], [-5.61, 5.76, 15.94], [-7.11, 4.85, 15.95], [-8.55, 0.19, 16.4], [-5.01, 2.73, 16.41], [-4.21, 7.66, 17.31], [-7.55, 1.42, 17.31], [-8.51, 2.94, 17.31], [-8.93, 5.32, 17.31], [-5.9, 1.51, 17.31], [-7.84, 4.39, 17.31], [-4.95, 6.27, 17.31], [-5.01, 2.73, 18.21], [-8.55, 0.19, 18.22], [-7.11, 4.85, 18.67], [-5.61, 5.76, 18.69], [-8.55, 1.92, 18.74], [-5.0, 1.02, 18.75], [-5.62, 4.02, 19.2], [-7.12, 6.57, 19.21], [-7.13, 3.84, 20.11], [-4.61, 5.25, 20.14], [-5.56, 6.76, 20.12], [-6.81, 1.47, 20.04], [-8.0, 5.33, 20.11], [-5.72, 0.56, 20.1], [-7.87, 2.44, 20.08], [-7.09, 6.55, 20.99], [-5.6, 4.04, 21.08], [-5.04, 1.02, 21.47], [-8.61, 1.92, 21.37], [-5.59, 5.75, 21.57], [-7.11, 4.86, 21.54], [-8.58, 0.17, 21.91], [-5.05, 2.77, 22.14], [-5.14, 0.05, 22.92], [-7.64, 1.47, 22.73], [-8.57, 2.96, 22.78], [-8.75, 5.12, 23.69], [-6.04, 1.53, 22.69], [-7.93, 4.38, 22.75], [-4.97, 6.27, 22.94], [-4.53, 2.94, 24.28], [-8.57, 0.27, 23.68], [-8.6, 1.94, 24.26], [-5.7, 1.3, 24.19], [-8.73, 6.29, 35.59], [-0.21, 5.77, 34.48], [-8.72, 6.18, 32.94], [-0.2, 5.68, 31.57], [-8.71, 6.16, 30.16], [-0.19, 5.68, 28.65], [-8.63, 6.21, 27.45], [-0.25, 6.11, 24.82], [-6.05, 5.59, 35.59], [-7.62, 5.07, 34.48], [-6.04, 5.48, 32.94], [-7.61, 4.98, 31.57], [-6.04, 5.46, 30.17], [-7.59, 4.99, 28.73], [-6.04, 5.48, 27.42], [-7.66, 5.2, 25.8], [-3.38, 4.9, 35.59], [-4.94, 4.37, 34.48], [-3.37, 4.79, 32.94], [-4.94, 4.28, 31.57], [-3.36, 4.76, 30.15], [-4.94, 4.3, 28.72], [-3.38, 4.82, 27.41], [-4.8, 4.45, 25.84], [-0.09, 1.41, 35.59], [-1.66, 0.89, 34.48], [-0.08, 1.3, 32.94], [-1.65, 0.8, 31.57], [-0.08, 1.29, 30.15], [-1.66, 0.79, 28.73], [-0.1, 1.27, 27.4], [-1.64, 0.9, 25.91], [-7.5, 0.71, 35.59], [-9.06, 0.19, 34.48], [-7.49, 0.6, 32.94], [-9.06, 0.1, 31.57], [-7.48, 0.6, 30.15], [-9.05, 0.13, 28.76], [-7.49, 0.63, 27.42], [-8.92, 0.14, 25.88], [-4.82, 0.02, 35.59], [-5.56, 7.16, 34.48], [-3.98, 7.57, 32.94], [-5.55, 7.07, 31.57], [-3.97, 7.56, 30.17], [-5.55, 7.08, 28.69], [-3.96, 7.58, 27.48], [-5.55, 6.78, 24.77], [-1.32, 6.99, 35.59], [-2.88, 6.46, 34.48], [-1.31, 6.88, 32.94], [-2.88, 6.37, 31.57], [-1.3, 6.85, 30.14], [-2.87, 6.39, 28.74], [-1.32, 6.88, 27.38], [-2.86, 6.39, 25.84], [-0.71, 4.2, 35.59], [-2.27, 3.68, 34.48], [-0.69, 4.09, 32.94], [-2.26, 3.58, 31.57], [-0.68, 4.07, 30.13], [-2.26, 3.6, 28.65], [-0.68, 4.08, 27.41], [-2.17, 4.07, 24.67], [-8.11, 3.5, 35.59], [-9.68, 2.98, 34.48], [-8.1, 3.39, 32.94], [-9.67, 2.89, 31.57], [-8.1, 3.37, 30.14], [-9.68, 2.9, 28.67], [-8.11, 3.43, 27.32], [0.29, 3.65, 25.61], [-5.44, 2.81, 35.59], [-7.0, 2.28, 34.48], [-5.43, 2.69, 32.94], [-7.0, 2.19, 31.57], [-5.43, 2.69, 30.15], [-7.01, 2.23, 28.7], [-5.42, 2.69, 27.37], [-7.02, 2.1, 25.91], [-2.76, 2.11, 35.59], [-4.33, 1.59, 34.48], [-2.75, 2.0, 32.94], [-4.32, 1.49, 31.57], [-2.74, 1.98, 30.16], [-4.32, 1.51, 28.76], [-2.78, 1.96, 27.44], [-4.46, 1.35, 25.91]], "relaxed_positions_A": [[-2.04, 4.87, 7.61], [-0.63, 5.7, 7.61], [-0.63, 4.17, 8.14], [-2.03, 6.41, 8.15], [-2.15, 3.76, 8.92], [0.46, 5.27, 8.93], [-0.48, 6.82, 8.9], [-1.74, 1.48, 8.67], [-2.98, 5.3, 8.95], [-0.73, 0.56, 9.03], [-2.77, 2.39, 9.02], [-2.07, 6.59, 9.86], [-0.58, 4.01, 9.86], [0.04, 1.02, 10.28], [-3.51, 1.91, 10.28], [-0.56, 5.76, 10.35], [-2.08, 4.85, 10.36], [-3.52, 0.2, 10.83], [0.04, 2.72, 10.83], [-0.0, 0.01, 11.72], [-2.5, 1.41, 11.72], [-3.47, 2.93, 11.72], [-3.87, 5.32, 11.77], [-0.86, 1.5, 11.73], [-2.79, 4.38, 11.72], [0.1, 6.26, 11.72], [0.03, 2.73, 12.62], [-3.51, 0.19, 12.63], [-2.07, 4.85, 13.08], [-0.57, 5.76, 13.1], [-3.51, 1.92, 13.14], [0.04, 1.02, 13.16], [-0.58, 4.02, 13.61], [-2.08, 6.57, 13.62], [-2.11, 3.83, 14.52], [0.43, 5.25, 14.52], [-0.54, 6.77, 14.52], [-1.78, 1.49, 14.52], [-2.96, 5.34, 14.52], [-0.69, 0.56, 14.52], [-2.85, 2.44, 14.52], [-2.08, 6.57, 15.42], [-0.58, 4.02, 15.43], [0.04, 1.02, 15.88], [-3.51, 1.92, 15.89], [-0.57, 5.76, 15.94], [-2.07, 4.85, 15.95], [-3.51, 0.19, 16.4], [0.03, 2.73, 16.41], [0.83, 7.66, 17.31], [-2.51, 1.42, 17.31], [-3.47, 2.94, 17.31], [-3.89, 5.32, 17.31], [-0.86, 1.51, 17.31], [-2.8, 4.39, 17.31], [0.09, 6.27, 17.31], [0.03, 2.73, 18.21], [-3.51, 0.19, 18.22], [-2.07, 4.85, 18.67], [-0.57, 5.76, 18.69], [-3.51, 1.92, 18.74], [0.04, 1.02, 18.75], [-0.58, 4.02, 19.2], [-2.08, 6.57, 19.21], [-2.13, 3.83, 20.1], [0.43, 5.25, 20.12], [-0.55, 6.76, 20.11], [-1.82, 1.48, 20.07], [-2.97, 5.34, 20.11], [-0.73, 0.54, 20.05], [-2.88, 2.43, 20.13], [-2.08, 6.56, 21.03], [-0.62, 4.02, 20.99], [0.01, 0.98, 21.37], [-3.53, 1.91, 21.51], [-0.55, 5.71, 21.55], [-2.11, 4.87, 21.53], [-3.53, 0.14, 22.08], [-0.0, 2.72, 21.9], [-9.23, 7.56, 22.78], [-2.44, 1.35, 22.78], [-3.36, 2.93, 22.91], [-3.93, 5.29, 23.8], [-0.85, 1.43, 22.73], [-2.81, 4.43, 22.85], [0.13, 6.16, 22.89], [-0.09, 2.69, 23.64], [-3.31, 0.18, 23.89], [-2.97, 1.85, 24.36], [-0.12, 0.99, 24.18], [-7.08, 4.87, 7.61], [-5.67, 5.7, 7.61], [-5.67, 4.17, 8.14], [-7.07, 6.41, 8.15], [-7.19, 3.76, 8.92], [-4.58, 5.27, 8.93], [-5.52, 6.82, 8.9], [-6.78, 1.48, 8.67], [-8.02, 5.3, 8.95], [-5.77, 0.56, 9.03], [-7.81, 2.39, 9.02], [-7.11, 6.59, 9.86], [-5.62, 4.01, 9.86], [-5.0, 1.02, 10.28], [-8.55, 1.91, 10.28], [-5.61, 5.76, 10.35], [-7.12, 4.85, 10.36], [-8.56, 0.2, 10.83], [-5.0, 2.72, 10.83], [-5.05, 0.01, 11.72], [-7.54, 1.41, 11.72], [-8.51, 2.93, 11.72], [-8.91, 5.32, 11.77], [-5.9, 1.5, 11.73], [-7.83, 4.38, 11.72], [-4.94, 6.26, 11.72], [-5.01, 2.73, 12.62], [-8.55, 0.19, 12.63], [-7.11, 4.85, 13.08], [-5.61, 5.76, 13.1], [-8.55, 1.92, 13.14], [-5.0, 1.02, 13.16], [-5.62, 4.02, 13.61], [-7.12, 6.57, 13.62], [-7.15, 3.83, 14.52], [-4.61, 5.25, 14.52], [-5.58, 6.77, 14.52], [-6.82, 1.49, 14.52], [-8.0, 5.34, 14.52], [-5.73, 0.56, 14.52], [-7.89, 2.44, 14.52], [-7.12, 6.57, 15.42], [-5.62, 4.02, 15.43], [-5.0, 1.02, 15.88], [-8.55, 1.92, 15.89], [-5.61, 5.76, 15.94], [-7.11, 4.85, 15.95], [-8.55, 0.19, 16.4], [-5.01, 2.73, 16.41], [-4.21, 7.66, 17.31], [-7.55, 1.42, 17.31], [-8.51, 2.94, 17.31], [-8.93, 5.32, 17.31], [-5.9, 1.51, 17.31], [-7.84, 4.39, 17.31], [-4.95, 6.27, 17.31], [-5.01, 2.73, 18.21], [-8.55, 0.19, 18.22], [-7.11, 4.85, 18.67], [-5.61, 5.76, 18.69], [-8.55, 1.92, 18.74], [-5.0, 1.02, 18.75], [-5.62, 4.02, 19.2], [-7.12, 6.57, 19.21], [-7.13, 3.84, 20.12], [-4.61, 5.26, 20.13], [-5.57, 6.78, 20.12], [-6.8, 1.49, 20.11], [-8.0, 5.34, 20.12], [-5.71, 0.57, 20.14], [-7.87, 2.44, 20.08], [-7.09, 6.56, 21.0], [-5.6, 4.05, 21.08], [-5.06, 1.05, 21.56], [-8.59, 1.91, 21.38], [-5.57, 5.78, 21.57], [-7.12, 4.87, 21.58], [-8.58, 0.17, 21.91], [-5.02, 2.78, 22.11], [-5.06, 0.14, 23.13], [-7.63, 1.45, 22.75], [-8.58, 2.97, 22.79], [-8.84, 5.15, 23.71], [-6.05, 1.59, 22.78], [-7.97, 4.4, 22.8], [-4.92, 6.3, 22.94], [-4.27, 2.92, 24.42], [-8.57, 0.27, 23.7], [-8.62, 1.95, 24.25], [-5.85, 2.36, 24.19], [-8.76, 6.36, 35.59], [-0.24, 5.84, 34.47], [-8.75, 6.25, 32.93], [-0.23, 5.75, 31.57], [-8.73, 6.24, 30.14], [-0.21, 5.76, 28.67], [-8.69, 6.27, 27.41], [-0.33, 6.23, 24.81], [-6.08, 5.66, 35.59], [-7.65, 5.14, 34.47], [-6.07, 5.55, 32.93], [-7.64, 5.05, 31.57], [-6.06, 5.55, 30.15], [-7.62, 5.06, 28.73], [-6.1, 5.52, 27.42], [-7.8, 5.15, 25.82], [-3.41, 4.97, 35.59], [-4.97, 4.44, 34.47], [-3.4, 4.86, 32.93], [-4.97, 4.35, 31.57], [-3.4, 4.84, 30.12], [-4.98, 4.35, 28.7], [-3.41, 4.85, 27.36], [-4.91, 4.46, 25.8], [-0.12, 1.48, 35.59], [-1.68, 0.96, 34.47], [-0.11, 1.37, 32.93], [-1.68, 0.87, 31.57], [-0.1, 1.36, 30.16], [-1.68, 0.87, 28.72], [-0.09, 1.39, 27.37], [-1.63, 0.95, 25.95], [-7.53, 0.79, 35.59], [-9.09, 0.26, 34.47], [-7.52, 0.67, 32.93], [-9.09, 0.17, 31.57], [-7.5, 0.67, 30.14], [-9.09, 0.19, 28.73], [-7.52, 0.66, 27.42], [-8.96, 0.17, 25.9], [-4.85, 0.09, 35.59], [-5.59, 7.23, 34.47], [-4.01, 7.64, 32.93], [-5.58, 7.14, 31.57], [-4.0, 7.64, 30.13], [-5.58, 7.14, 28.67], [-4.01, 7.65, 27.41], [-5.61, 6.68, 24.72], [-1.35, 7.06, 35.59], [-2.91, 6.54, 34.47], [-1.34, 6.95, 32.93], [-2.91, 6.44, 31.57], [-1.34, 6.93, 30.12], [-2.91, 6.46, 28.69], [-1.3, 6.92, 27.35], [-2.76, 6.31, 25.87], [-0.73, 4.27, 35.59], [-2.3, 3.75, 34.47], [-0.72, 4.16, 32.93], [-2.29, 3.66, 31.57], [-0.72, 4.16, 30.12], [-2.29, 3.67, 28.64], [-0.7, 4.13, 27.44], [-2.19, 3.97, 24.67], [-8.14, 3.57, 35.59], [-9.71, 3.05, 34.47], [-8.13, 3.46, 32.93], [-9.7, 2.96, 31.57], [-8.12, 3.45, 30.14], [-9.7, 2.96, 28.71], [-8.14, 3.54, 27.34], [0.25, 3.52, 25.69], [-5.47, 2.88, 35.59], [-7.03, 2.35, 34.47], [-5.46, 2.77, 32.93], [-7.03, 2.26, 31.57], [-5.45, 2.76, 30.12], [-7.02, 2.29, 28.7], [-5.47, 2.74, 27.36], [-7.18, 2.22, 25.95], [-2.79, 2.18, 35.59], [-4.36, 1.66, 34.47], [-2.78, 2.07, 32.93], [-4.35, 1.56, 31.57], [-2.77, 2.06, 30.14], [-4.34, 1.58, 28.67], [-2.76, 2.03, 27.46], [-4.7, 0.93, 25.47]], "largest_force_eV_per_A": 0.073}, "notes_on_the_results": {"warnings": ["Alone, the slab of B₄C has states deep in its gap, as a face that isn't fully reconstructed does. Its bare levels, the dipole and the work may therefore be far from a real surface's, and so may the line-up where the crystals hardly bond.", "The joined cell has rearranged, moving an atom of B in B₄C by 1.6 Å, and another search could end elsewhere.", "The crystals have begun to react or mix, and the values include that. These atoms have lost at least half of their shortest bonds to their own crystal, and are bonded to the other: 1 B of B₄C (from B to W) and 3 W of WN (from N to C).", "Alone, the slab of B₄C has rearranged, moving an atom of B by 1.4 Å. Its bare levels are that slab's, and the work is measured against it."]}, "run_times": ["structure search with the learned potential PET-MAD and D3 (268 atoms): 1,599 s on 16 vCPUs (AMD EPYC).", "r²SCAN+rVV10 potentials and edges of a bulk crystal in our DFT code (15 atoms): 5 s on 16 vCPUs (AMD EPYC).", "HSE06 band edges of a bulk crystal in our DFT code (15 atoms): 6 s on 16 vCPUs (AMD EPYC).", "r²SCAN+rVV10 relaxation of a slab in our DFT code, 7 runs (88 to 268 atoms): 74 to 1,112 s each on 16 vCPUs (Intel Xeon).", "r²SCAN+rVV10 single point of a slab in our DFT code, 7 runs (88 to 268 atoms): 76 to 509 s each on 16 vCPUs (Intel Xeon)."]}